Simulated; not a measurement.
{"title": "Si dissolved in V₂AlC", "series": ["Guests in V₂AlC, between the sites", "Guests in V₂AlC, on the Al site", "Guests in V₂AlC, on the C site", "Guests in V₂AlC, on the V site", "Si in conducting carbides, between the sites", "Si in conducting carbides, on a metal's site", "Si in conducting carbides, on a non-metal's site"], "method": "Plane-wave PAW DFT in our DFT code, in a neutral periodic cell of the ideal crystal, of fixed size, at 0 K, with no zero-point energy or spin–orbit coupling. The learned potential PET-OMat-S 1.0 proposed starting structures, and gives none of the values. r²SCAN relaxed them with quicker settings: a 2×2×2 k-mesh, a smearing of 0.2 eV, coarser grids, larger cores for a host's late metals, and plane waves that fade out around 390 eV. r²SCAN's energies are single points at those structures, on a 6×6×5 mesh (interpolated from a coarser one) with that cutoff at 390 eV and a search for lower electronic and magnetic states, and are extrapolated from a smearing of 0.1 eV to none. PBEsol, RPBE and optB86b-vdW gave single points on the coarse mesh, with spin only where r²SCAN has moments and with those structures stretched to each one's own lattice, and take r²SCAN's correction for the mesh.", "definitions": "A solution energy is that of putting one guest atom in the crystal, and is positive where that costs energy. The guest comes from diamond-cubic Si. A removed host atom joins its own pure element (body-centred cubic V; face-centred cubic Al; diamond), so energies for different sites aren't for one equilibrium. A relaxation volume is by how much the defect would swell the crystal at a fixed shape (which the bulk modulus also assumes), from the cell's pressure. The strain energy is roughly what that swelling would take off the solution energy, and hasn't been taken off.", "known_errors": "These solution energies haven't been checked against measurements. In tests, a final mesh 1.6 times as dense moved 9 solution energies by 0.03 eV on average (0.9% of their size, and 0.06 eV at most). Cells of twice the size moved 15 solution energies by 0.05 eV on average (1.4% of their size, and 0.19 eV at most). VASP in our DFT code's place moved 9 solution energies by 0.01 eV on average (0.3% of their size, and 0.03 eV at most).", "host": {"name": "V₂AlC", "structure": "layered MAX phase", "space_group": "P6_3/mmc (194)", "r²SCAN lattice constants, Å": [2.886, 2.886, 13.119], "r²SCAN bulk modulus, GPa": 185, "supercell": "128 sites, at least 11.54 Å from their images", "formation energy, eV per atom": {"r²SCAN": -0.62, "PBEsol": -0.58, "RPBE": -0.56, "optB86b-vdW": -0.57}}, "sites": {"on the V site": {"solution energy, eV": {"against pure V": {"r²SCAN": 2.89, "PBEsol": 2.57, "RPBE": 2.73, "optB86b-vdW": 2.73}}, "agreement": "r²SCAN, PBEsol, RPBE and optB86b-vdW put it from 2.57 to 2.89 eV, a spread of 11% of r²SCAN's value.", "in r²SCAN": {"guest's nearest atoms' distances, Å": {"C": [1.97, 1.97, 1.97]}, "guest's moment, μB": 0.0, "relaxation volume, Å³": -0.6, "those distances in the perfect crystal, Å": {"C": [2.01, 2.01, 2.01]}, "guest's distance from the site, Å": 0.09, "largest move of a host atom, Å": 0.03, "strain energy of the fixed cell, eV": 0.0, "atoms around the guest (x y z from it, Å)": "C 1.44 0.83 -1.05; C -1.44 0.83 -1.05; C 0.00 -1.66 -1.05; V 1.44 -0.84 -2.18; V 0.00 1.67 -2.18; V -1.45 -0.84 -2.18; Al 0.00 1.65 2.28; Al 1.43 -0.83 2.28; Al -1.43 -0.83 2.28; V -1.43 2.47 0.09; V -2.86 0.00 0.09; V -1.43 -2.48 0.09; V 1.43 -2.48 0.09; V 1.43 2.47 0.09; V 2.86 0.00 0.09; C 0.00 3.33 -1.03; C 2.88 -1.66 -1.03; C -2.88 -1.66 -1.03"}}, "on the Al site": {"solution energy, eV": {"against pure Al": {"r²SCAN": 0.07, "PBEsol": -0.21, "RPBE": 0.02, "optB86b-vdW": -0.07}}, "agreement": "r²SCAN, PBEsol, RPBE and optB86b-vdW put it from -0.21 to 0.07 eV, a spread of 400% of r²SCAN's value, and differ on its sign.", "in r²SCAN": {"guest's nearest atoms' distances, Å": {"V": [2.68, 2.68, 2.68, 2.68, 2.68, 2.68], "Al": [2.9, 2.9, 2.9, 2.91, 2.91, 2.91]}, "guest's moment, μB": 0.0, "relaxation volume, Å³": -3.3, "those distances in the perfect crystal, Å": {"V": [2.72, 2.72, 2.72, 2.72, 2.72, 2.72], "Al": [2.89, 2.89, 2.89, 2.89, 2.89, 2.89]}, "guest's distance from the site, Å": 0.0, "largest move of a host atom, Å": 0.05, "strain energy of the fixed cell, eV": 0.0, "atoms around the guest (x y z from it, Å)": "V 0.00 -1.65 -2.11; V -1.42 0.83 -2.11; V 1.42 0.82 2.12; V 1.43 0.82 -2.12; V 0.00 -1.65 2.12; V -1.43 0.83 2.12; Al -2.90 -0.01 0.00; Al -1.46 -2.51 0.00; Al 1.47 -2.51 0.00; Al -1.44 2.52 0.00; Al 2.91 -0.01 0.00; Al 1.44 2.52 0.00"}}, "on the C site": {"solution energy, eV": {"against pure C": {"r²SCAN": 4.21, "PBEsol": 3.96, "RPBE": 3.86, "optB86b-vdW": 3.97}}, "agreement": "r²SCAN, PBEsol, RPBE and optB86b-vdW put it from 3.86 to 4.21 eV, a spread of 8% of r²SCAN's value.", "in r²SCAN": {"guest's nearest atoms' distances, Å": {"V": [2.2, 2.2, 2.2, 2.2, 2.2, 2.2]}, "guest's moment, μB": 0.0, "relaxation volume, Å³": 13.3, "those distances in the perfect crystal, Å": {"V": [2.01, 2.01, 2.01, 2.01, 2.01, 2.01]}, "guest's distance from the site, Å": 0.0, "largest move of a host atom, Å": 0.2, "strain energy of the fixed cell, eV": 0.07, "atoms around the guest (x y z from it, Å)": "V -1.60 -0.92 1.20; V 1.60 0.92 -1.21; V -1.60 0.92 -1.21; V 0.00 -1.84 -1.21; V 1.60 -0.92 1.20; V 0.00 1.85 1.20; C -1.46 -2.53 0.00; C -2.92 0.00 0.00; C 1.46 -2.53 0.00; C 2.92 0.00 0.00; C -1.46 2.53 0.00; C 1.46 2.53 0.00"}}, "added, as an interstitial": {"solution energy, eV": {"r²SCAN": 3.11, "PBEsol": 2.86, "RPBE": 2.87, "optB86b-vdW": 2.83}, "agreement": "r²SCAN, PBEsol, RPBE and optB86b-vdW put it from 2.83 to 3.11 eV, a spread of 9% of r²SCAN's value.", "in r²SCAN": {"form": "The guest lies off the sites, 1.66 Å from the nearest.", "guest's nearest atoms' distances, Å": {"Al": [2.24, 2.24, 2.24], "V": [2.64, 2.64, 2.64, 2.64, 2.64, 2.64]}, "guest's moment, μB": 0.0, "relaxation volume, Å³": 12.9, "atoms around the guest (x y z from it, Å)": "Al 0.00 -2.24 0.00; Al -1.94 1.12 0.00; Al 1.94 1.12 0.00; V -1.42 -0.82 -2.07; V 1.42 -0.82 -2.07; V -1.42 -0.82 2.07; V 0.00 1.65 -2.07; V 1.42 -0.82 2.07; V 0.00 1.64 2.07; C 0.00 0.00 -3.25; C 0.00 0.00 3.25; Al 2.96 -1.71 0.00; Al 0.00 3.42 0.00; Al -2.96 -1.71 0.00", "strain energy of the fixed cell, eV": 0.06}}}, "run_times": ["r²SCAN relaxation of the perfect supercell, in our DFT code (128 atoms): 65 s on 16 vCPUs (AMD EPYC).", "r²SCAN single points at the full cutoff, on the fine mesh with a search for lower electronic states, and on the coarse mesh, in our DFT code, 7 runs (128 to 129 atoms): 1,246 to 3,194 s each on 16 vCPUs (AMD EPYC, Intel Xeon).", "single points in PBEsol, RPBE, optB86b-vdW, in our DFT code, 5 runs (128 to 129 atoms): 187 to 554 s each on 8 vCPUs (AMD EPYC, Intel Xeon).", "relaxations of a reference crystal or molecule in each functional, in our DFT code, 10 runs (1 to 8 atoms): 4 to 51 s each on 8 vCPUs (AMD EPYC, Intel Xeon).", "a search for single sites' forms with the learned potential PET-OMat-S 1.0, which only proposes structures, 3 runs (128 atoms): 69 to 78 s each on 4 vCPUs (Intel Xeon).", "r²SCAN relaxations of one site, in our DFT code, 3 runs (128 atoms): 90 to 265 s each on 8 vCPUs (AMD EPYC, Intel Xeon).", "a search for forms and paths with the learned potential PET-OMat-S 1.0, which only proposes structures (129 atoms): 1,707 s on 8 vCPUs (AMD EPYC).", "a stretch of the search for the lowest path, which is many r²SCAN relaxations and elastic bands, in our DFT code, 4 runs (129 atoms): 2,066 to 3,327 s each on 16 vCPUs (AMD EPYC, Intel Xeon).", "single points in HSE06, in our DFT code (129 atoms): 45 s on one H100."]}